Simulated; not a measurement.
{"material": "P2₁/c SrBiO₃(010) on Pnma SrZrO₃(001)", "family": "junctions of semiconductors and insulators", "design": {"substrate": "SrZrO3", "film": "SrBiO3", "fit": 1}, "method": "One abrupt interface between two stoichiometric slabs in vacuum, at 0 K, with the film strained to the substrate. Indices are on the axes of each space group's standard setting. Each crystal was relaxed beforehand in r²SCAN+rVV10 in VASP. The learned potential PET-MAD ranked its faces and endings, and with D3 chose the arrangement, and but for magnetic metals and some other magnets set the film's thinning and inner displacements and each slab's far face, which DFT holds as they are. r²SCAN+rVV10 in our DFT code (PAW, 480 eV, dipole correction) relaxed up to 6 Å on each side of the interface, and the same atoms of each slab alone, for up to three pairs of endings. The values are those of the pair with the highest work of separation less the cost of its two cuts, which is the potential's less what the bare slabs gain in DFT. Band edges are those of the unstrained bulk crystals in HSE06, plus any spin–orbit shift from r²SCAN in VASP, lined up by the atoms' potentials in each slab's middle, and followed to the interface along any field there.", "check_against_measurements": {"summary": "The valence offsets were compared with published measurements on 103 pairs, whatever face was measured, and the conduction offsets on 40, many of them derived from measured gaps. They were 0.91 and 0.93 eV off (root mean square). Half of the valence offsets were within 0.38 eV, but 19 missed by over 1 eV, and the worst by 3.9 eV. Sorted afterwards, those with a face that is said to be made neutral by a partly filled plane, or with a warning of a field, did no better than predicting no change, and those with a gap of over 6 eV were about 1.2 eV off. The work and the dipole are unchecked. About a fifth of the library was added after this comparison: most of its magnets, ordered alloys and semimetals, every crystal of over 24 atoms, and those with Pr, Nd or a noble gas.", "properties": {"valence offset": {"bar": "missed, with a mean error in a change of 0.92 eV, against a bar of 0.35 and 1.76 for predicting no change", "least_change_taken_as_resolved": "0.95 eV"}, "conduction offset": {"bar": "missed, with a mean error in a change of 0.70 eV, against a bar of 0.35 and 1.42 for predicting no change", "least_change_taken_as_resolved": "0.95 eV"}}}, "warnings": ["Spin–orbit coupling may close or invert SrBiO₃'s gap, which these edges don't allow for, so they may be out by a few tenths of an eV.", "Nothing tests how far the two crystals would react in time, or whether this interface could be grown. Other faces, endings or oxygen contents can give very different values."], "substrate": {"formula": "SrZrO3", "space_group": "Pnma", "lattice_lengths_A": [5.826, 8.203, 5.782], "face": "(001)", "cells_in_the_ending": 1, "outer_planes_before_relaxing": "O₂, O at 0.8 Å, Sr₂Zr₂ at 1.2 Å, O at 1.6 Å", "on_the_relaxed_bare_face": "each element's outermost atom lies at a depth of 0.0 Å for O, 0.7 Å for Sr and 0.9 Å for Zr", "hse06_gap_eV": 5.3, "r2scan_rvv10_gap_without_spin_orbit_coupling_eV": 4.28, "spin_orbit_coupling_included": true, "bare_ionisation_energy_eV": 7.03, "bare_electron_affinity_eV": 1.72}, "film": {"formula": "SrBiO3", "space_group": "P2_1/c", "lattice_lengths_A": [5.937, 6.121, 10.35], "face": "(010)", "cells_in_the_ending": 1, "outer_planes_before_relaxing": "O₂, SrO at 1.0 Å, Bi₂O at 1.4 Å, Sr at 1.6 Å", "on_the_relaxed_bare_face": "each element's outermost atom lies at a depth of 0.0 Å for O, 0.6 Å for Sr and 0.8 Å for Bi", "note": "The lattice lengths are the unstrained crystal's, and the bare levels the strained film's.", "hse06_gap_eV": 1.09, "r2scan_rvv10_gap_without_spin_orbit_coupling_eV": 0.68, "spin_orbit_coupling_included": true, "bare_ionisation_energy_eV": 5.43, "bare_electron_affinity_eV": 4.34}, "fit": "1 cell of SrBiO₃(010) on 1 of SrZrO₃(001), with [100] along [100], in 47.8 Å² and 150 atoms; the film is strained by −1.9% and −3.2% in the plane and +2.2% along its normal", "values": {"valence_offset_eV": 1.82, "conduction_offset_eV": -2.4, "work_of_separation_J_per_m2": 2.33, "shortest_distance_across_A": 2.07, "interface_dipole_eV": 0.22, "alignment": "straddling (type I), with the lower conduction edge in SrBiO₃ and the higher valence edge in SrBiO₃"}, "standard_errors": {}, "definitions": {"valence_offset_eV": "The film's valence edge less the substrate's.", "conduction_offset_eV": "The film's conduction edge less the substrate's.", "work_of_separation_J_per_m2": "The energy to part the interface into two relaxed slabs, with the film still strained.", "shortest_distance_across_A": "The shortest distance between an atom of the substrate and one of the film.", "interface_dipole_eV": "How far joining raises the film's levels against the substrate's, from where a common vacuum level puts them."}, "search": ["the learned potential PET-MAD, with D3's dispersion, relaxed 96 placings of 4 pairs of endings, and has a work of separation of 2.43 J/m² for this one", "SrZrO₃ ends, before relaxing and in one cell of its face, in O₂, O at 0.8 Å, Sr₂Zr₂ at 1.2 Å, O at 1.6 Å", "SrBiO₃ ends, before relaxing and in one cell of its face, in O₂, SrO at 1.0 Å, Bi₂O at 1.4 Å, Sr at 1.6 Å"], "other_endings": ["in the same DFT with SrZrO₃ ending in O, O at 0.4 Å, O at 1.2 Å, Sr₂Zr₂ at 1.7 Å (the cut goes through a plane of O₂, and leaves it partly filled, with O), which ranks 0.12 J/m² behind: valence offset +1.73 eV, conduction offset −2.48 eV, dipole −0.15 eV and work of separation 2.36 J/m², with a bare ionisation energy of 7.31 eV for SrZrO₃ and O–Zr nearest across (its joined cell's furthest atom, of O, moved 2.64 Å; less sure, for a rearranged joined cell)", "in the same DFT with SrBiO₃ ending in O, O at 0.6 Å, SrO at 1.6 Å, Bi₂O at 2.0 Å (the cut goes through a plane of O₂, and leaves it partly filled, with O), which ranks 0.94 J/m² behind: valence offset +1.15 eV, conduction offset −3.06 eV, dipole −0.46 eV and work of separation 1.43 J/m², with a bare ionisation energy of 5.42 eV for SrBiO₃ and O–Zr nearest across (its joined cell's furthest atom, of O, moved 1.19 Å; less sure, for the start of a reaction or of mixing)"], "bonding": "shortest distance across 2.07 Å (O–Zr, the film's atom first); contacts within 1.17 times their covalent radii and 0.7 Å of both atoms' shortest: O–Zr 4.2 per nm² at 2.07–2.13 Å, Bi–O 4.2 per nm² at 2.15–2.22 Å, Sr–O 6.3 per nm² at 2.57–2.82 Å, O–Sr 2.1 per nm² at 2.62 Å", "structure": {"cell_A": [[5.826, 0.0, 0.0], [0.0, 8.203, 0.0], [0.0, 0.0, 57.6]], "symbols": "O O O Sr Zr Zr Sr O O O O O O Sr Zr Zr Sr O O O O O O Sr Zr Zr Sr O O O O O O Sr Zr Zr Sr O O O O O O Sr Zr Zr Sr O O O O O O Sr Zr Zr Sr O O O O O O Sr Zr Zr Sr O O O O O Sr O Bi Bi O Sr O O O O Sr O Bi Bi O Sr O O O O Sr O Bi Bi O Sr O O O O Sr O Bi Bi O Sr O O O O Sr O Bi Bi O Sr O O O O Sr O Bi Bi O Sr O O O O Sr O Bi Bi O Sr O O O O Sr O Bi Bi O Sr O O", "substrate_atoms": 70, "positions_from_the_learned_potential_A": [[1.92, 4.05, 6.78], [1.92, 0.05, 6.79], [5.61, 6.15, 7.29], [3.08, 2.05, 7.66], [0.24, 8.16, 7.73], [0.24, 4.15, 7.73], [3.06, 6.16, 7.5], [5.65, 2.05, 7.73], [4.13, 4.29, 8.88], [4.13, 8.01, 8.88], [1.12, 4.35, 9.48], [1.12, 7.95, 9.48], [2.74, 2.05, 10.15], [5.63, 6.15, 10.59], [2.95, 0.01, 10.55], [2.95, 4.09, 10.55], [0.18, 2.05, 10.61], [3.03, 6.15, 10.96], [4.59, 3.79, 11.81], [4.59, 0.31, 11.81], [1.67, 3.79, 12.24], [1.67, 0.31, 12.24], [0.11, 6.15, 13.05], [3.09, 2.05, 13.43], [0.0, 0.0, 13.47], [0.0, 4.1, 13.47], [2.74, 6.15, 13.5], [5.72, 2.05, 13.89], [4.15, 4.41, 14.7], [4.15, 7.89, 14.7], [1.24, 4.41, 15.13], [1.24, 7.89, 15.13], [2.81, 2.05, 15.94], [5.65, 6.15, 16.32], [2.91, 0.0, 16.36], [2.91, 4.1, 16.36], [0.18, 2.05, 16.4], [3.02, 6.15, 16.78], [4.59, 3.79, 17.59], [4.59, 0.31, 17.59], [1.67, 3.79, 18.02], [1.67, 0.31, 18.02], [0.11, 6.15, 18.83], [3.09, 2.05, 19.22], [0.0, 0.0, 19.25], [0.0, 4.1, 19.25], [2.74, 6.15, 19.29], [5.72, 2.05, 19.67], [4.15, 4.41, 20.48], [4.15, 7.89, 20.48], [1.25, 4.44, 20.87], [1.25, 7.86, 20.88], [2.7, 2.05, 21.82], [5.69, 6.14, 22.18], [2.91, 8.16, 22.14], [2.92, 4.13, 22.14], [0.14, 2.05, 22.19], [3.15, 6.15, 22.51], [4.57, 3.74, 23.33], [4.54, 0.37, 23.38], [1.63, 4.12, 23.78], [1.62, 8.18, 23.78], [5.44, 6.16, 24.73], [2.88, 2.05, 24.85], [5.77, 8.2, 25.05], [5.76, 4.11, 25.06], [2.81, 6.12, 25.1], [0.36, 2.04, 25.2], [4.08, 3.76, 26.17], [4.1, 0.38, 26.26], [3.62, 0.09, 50.82], [3.78, 3.9, 50.77], [2.74, 6.12, 50.18], [0.34, 2.13, 50.25], [5.5, 3.99, 49.72], [5.5, 0.0, 50.04], [5.15, 6.04, 49.57], [2.7, 1.98, 49.65], [1.53, 4.39, 48.8], [1.79, 7.6, 48.43], [4.72, 3.59, 47.88], [4.69, 0.33, 48.01], [0.06, 6.18, 47.14], [2.29, 1.92, 47.08], [2.88, 8.15, 46.79], [2.84, 4.07, 46.74], [3.55, 6.21, 46.41], [5.73, 1.95, 46.39], [1.14, 7.78, 45.59], [1.01, 4.56, 45.44], [3.92, 0.46, 44.98], [4.04, 3.68, 44.83], [2.76, 6.12, 44.0], [0.57, 2.13, 43.94], [5.76, 4.08, 43.65], [5.76, 8.18, 43.65], [5.12, 6.03, 43.35], [2.94, 2.04, 43.29], [1.65, 4.48, 42.46], [1.77, 7.7, 42.31], [4.69, 3.61, 41.86], [4.57, 0.37, 41.7], [0.02, 6.14, 40.88], [2.21, 1.93, 40.82], [2.85, 8.18, 40.52], [2.85, 4.08, 40.52], [3.49, 6.23, 40.22], [5.67, 2.02, 40.16], [1.14, 7.78, 39.33], [1.01, 4.56, 39.18], [3.92, 0.46, 38.73], [4.04, 3.68, 38.58], [2.76, 6.12, 37.75], [0.57, 2.13, 37.69], [5.76, 4.08, 37.39], [5.76, 8.18, 37.39], [5.12, 6.03, 37.1], [2.94, 2.04, 37.04], [1.65, 4.48, 36.21], [1.77, 7.7, 36.05], [4.69, 3.61, 35.61], [4.57, 0.37, 35.45], [0.02, 6.14, 34.62], [2.21, 1.93, 34.56], [2.85, 8.18, 34.27], [2.85, 4.08, 34.27], [3.49, 6.23, 33.97], [5.67, 2.02, 33.91], [1.14, 7.78, 33.08], [1.01, 4.56, 32.93], [3.92, 0.46, 32.48], [4.04, 3.68, 32.33], [2.74, 6.13, 31.51], [0.59, 2.11, 31.44], [5.76, 4.08, 31.16], [5.74, 8.18, 31.17], [5.09, 6.04, 30.81], [2.94, 2.06, 30.75], [1.63, 4.49, 30.0], [1.76, 7.68, 29.71], [4.72, 3.56, 29.41], [4.56, 0.36, 29.19], [0.06, 6.14, 28.37], [2.31, 1.93, 28.12], [2.89, 8.15, 27.99], [2.88, 4.14, 28.03], [3.52, 6.24, 27.59], [5.7, 2.04, 27.74], [1.18, 7.79, 26.72], [1.06, 4.5, 26.73]], "relaxed_positions_A": [[1.92, 4.05, 6.78], [1.92, 0.05, 6.79], [5.61, 6.15, 7.29], [3.08, 2.05, 7.66], [0.24, 8.16, 7.73], [0.24, 4.15, 7.73], [3.06, 6.16, 7.5], [5.65, 2.05, 7.73], [4.13, 4.29, 8.88], [4.13, 8.01, 8.88], [1.12, 4.35, 9.48], [1.12, 7.95, 9.48], [2.74, 2.05, 10.15], [5.63, 6.15, 10.59], [2.95, 0.01, 10.55], [2.95, 4.09, 10.55], [0.18, 2.05, 10.61], [3.03, 6.15, 10.96], [4.59, 3.79, 11.81], [4.59, 0.31, 11.81], [1.67, 3.79, 12.24], [1.67, 0.31, 12.24], [0.11, 6.15, 13.05], [3.09, 2.05, 13.43], [0.0, 0.0, 13.47], [0.0, 4.1, 13.47], [2.74, 6.15, 13.5], [5.72, 2.05, 13.89], [4.15, 4.41, 14.7], [4.15, 7.89, 14.7], [1.24, 4.41, 15.13], [1.24, 7.89, 15.13], [2.81, 2.05, 15.94], [5.65, 6.15, 16.32], [2.91, 0.0, 16.36], [2.91, 4.1, 16.36], [0.18, 2.05, 16.4], [3.02, 6.15, 16.78], [4.59, 3.79, 17.59], [4.59, 0.31, 17.59], [1.67, 3.79, 18.02], [1.67, 0.31, 18.02], [0.11, 6.15, 18.83], [3.09, 2.05, 19.22], [0.0, 0.0, 19.25], [0.0, 4.1, 19.25], [2.74, 6.15, 19.29], [5.72, 2.05, 19.67], [4.15, 4.41, 20.48], [4.15, 7.89, 20.48], [1.25, 4.43, 20.89], [1.25, 7.87, 20.9], [2.71, 2.05, 21.86], [5.7, 6.14, 22.19], [2.92, 8.16, 22.14], [2.92, 4.14, 22.14], [0.14, 2.05, 22.18], [3.16, 6.15, 22.52], [4.57, 3.74, 23.35], [4.55, 0.37, 23.39], [1.64, 4.14, 23.79], [1.62, 8.16, 23.8], [5.45, 6.16, 24.76], [2.9, 2.05, 24.82], [5.78, 8.2, 25.05], [5.78, 4.1, 25.06], [2.82, 6.12, 25.09], [0.38, 2.04, 25.21], [4.08, 3.75, 26.19], [4.1, 0.4, 26.27], [3.63, 0.09, 50.82], [3.79, 3.9, 50.78], [2.75, 6.12, 50.19], [0.35, 2.13, 50.26], [5.51, 3.99, 49.73], [5.51, 0.0, 50.05], [5.16, 6.04, 49.57], [2.71, 1.98, 49.65], [1.54, 4.39, 48.8], [1.8, 7.6, 48.44], [4.73, 3.59, 47.89], [4.7, 0.33, 48.02], [0.07, 6.18, 47.14], [2.3, 1.92, 47.09], [2.89, 8.15, 46.8], [2.85, 4.07, 46.75], [3.56, 6.22, 46.42], [5.74, 1.95, 46.4], [1.14, 7.78, 45.59], [1.02, 4.56, 45.45], [3.93, 0.46, 44.99], [4.05, 3.68, 44.84], [2.77, 6.12, 44.01], [0.58, 2.13, 43.95], [5.77, 4.08, 43.66], [5.77, 8.18, 43.65], [5.13, 6.03, 43.36], [2.95, 2.04, 43.3], [1.66, 4.48, 42.47], [1.78, 7.7, 42.32], [4.7, 3.61, 41.87], [4.58, 0.37, 41.71], [0.03, 6.14, 40.88], [2.22, 1.93, 40.83], [2.86, 8.18, 40.53], [2.86, 4.08, 40.53], [3.5, 6.23, 40.23], [5.68, 2.03, 40.17], [1.14, 7.78, 39.34], [1.02, 4.56, 39.19], [3.93, 0.46, 38.74], [4.05, 3.68, 38.59], [2.77, 6.12, 37.76], [0.58, 2.13, 37.7], [5.77, 4.08, 37.4], [5.77, 8.18, 37.4], [5.13, 6.03, 37.1], [2.95, 2.04, 37.04], [1.66, 4.48, 36.22], [1.78, 7.7, 36.06], [4.7, 3.61, 35.62], [4.58, 0.37, 35.45], [0.03, 6.14, 34.63], [2.22, 1.93, 34.57], [2.86, 8.18, 34.27], [2.86, 4.08, 34.27], [3.5, 6.23, 33.98], [5.68, 2.03, 33.92], [1.14, 7.78, 33.09], [1.02, 4.56, 32.94], [3.93, 0.46, 32.48], [4.05, 3.68, 32.33], [2.75, 6.13, 31.51], [0.6, 2.11, 31.46], [5.77, 4.08, 31.16], [5.75, 8.18, 31.16], [5.09, 6.03, 30.82], [2.95, 2.06, 30.76], [1.64, 4.49, 30.01], [1.77, 7.68, 29.73], [4.73, 3.55, 29.42], [4.56, 0.37, 29.22], [0.06, 6.14, 28.37], [2.3, 1.93, 28.16], [2.89, 8.16, 28.0], [2.88, 4.13, 28.02], [3.53, 6.24, 27.61], [5.71, 2.04, 27.73], [1.18, 7.79, 26.74], [1.07, 4.5, 26.75]], "largest_force_eV_per_A": 0.026}, "run_times": ["structure search with the learned potential PET-MAD and D3 (150 atoms): 481 s on 16 vCPUs (Intel Xeon).", "r²SCAN+rVV10 potentials and edges of a bulk crystal in our DFT code, 2 runs (20 atoms): 7 to 9 s each on 16 vCPUs (AMD EPYC).", "HSE06 band edges of a bulk crystal in our DFT code, 2 runs (20 atoms): 8 to 9 s each on 60 vCPUs (AMD EPYC).", "r²SCAN+rVV10 relaxation of a slab in our DFT code, 7 runs (70 to 150 atoms): 85 to 952 s each on 16 vCPUs (Intel Xeon).", "r²SCAN+rVV10 single point of a slab in our DFT code, 7 runs (70 to 150 atoms): 63 to 568 s each on 16 vCPUs (Intel Xeon)."]}